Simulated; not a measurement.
{"formula": "CaBi2F12", "space_group": "P-1", "property": "effective masses", "method": {"name": "r²SCAN+rVV10 without spin–orbit coupling or phonons, as the bare bands' conductivity masses, averaged over each edge's carriers at 300 K", "program": "The DFT code and BoltzTraP2 26.3.1", "known_error": "We have no test on bands as narrow as its holes', whose masses depend strongly on the functional, and whose real carriers often hop as small polarons, while in our tests the electrons' masses of 12 semiconductors were 8% off HSE06's."}, "notes": ["A carrier's mass is the harmonic mean over directions.", "The distance to the next band is the least at one k-point, among the states within 0.1 eV of the edge.", "A density-of-states mass gives the effective density of states at 300 K, and can lie under the conductivity mass where a band isn't parabolic.", "Spin–orbit coupling on its heavy atoms can change the masses markedly.", "Values are capped at 50 mₑ. A heavier mass is only rough, and the interpolation's noise can make it far too light.", "The remaining notes are on the crystal's structure and ground state.", "The gap of a halide in r²SCAN+rVV10 is typically 25 to 35% too narrow, by our tests."], "caution": "Some of these results are doubtful; see the notes after them.", "structure": {"cell": {"a": 5.082, "b": 5.732, "c": 8.792, "alpha": 104.57, "beta": 91.19, "gamma": 115.88}, "sites": [["Ca", "1a", 0, 0, 0], ["Bi", "2i", 0.2259, 0.4734, 0.7163], ["F", "2i", 0.1864, 0.7316, 0.6163], ["F", "2i", 0.1999, 0.7559, 0.2877], ["F", "2i", 0.2156, 0.7254, 0.9275], ["F", "2i", 0.2892, 0.2653, 0.8595], ["F", "2i", 0.2976, 0.2461, 0.531], ["F", "2i", 0.3304, 0.2846, 0.2187]], "relaxed_in": "r²SCAN+rVV10", "starting_structure": "a guess, made by putting other elements into another crystal's structure, and relaxing or resizing it with learned potentials"}, "values": {"electron_mass_mₑ": 1.2, "electron_masses_by_direction_mₑ": {"at 8° from [101]": 1.2, "at 8° from the normal to the ac plane": 1.2, "at 28° from [10−1]": 1.3}, "electron_mass_within_layers_mₑ": 1.2, "electron_density_of_states_mass_mₑ": 1.2, "effective_density_of_conduction_states_at_300_K_per_cm3": 3.1e+19, "conduction_bottom_at": "Γ", "distance_to_the_next_conduction_band_eV": 0.53, "hole_mass_mₑ": 34, "hole_masses_by_direction_mₑ": {"at 12° from the normal to the bc plane": 21, "at 18° from [01−1]": 39, "at 12° from [011]": "over 50"}, "hole_mass_within_layers_mₑ": 28, "hole_density_of_states_mass_mₑ": 29, "effective_density_of_valence_states_at_300_K_per_cm3": 3.9e+21, "valence_top_at": "Γ", "distance_to_the_next_valence_band_eV": 0.0}, "ground_state": {"method": "r²SCAN+rVV10", "program": "dft", "energy_above_hull_meV_per_atom": 0, "magnetic_order": "none"}, "notes_on_the_results": {"notes": ["Holes, whose edge lies at Γ: 21.0 mₑ at 12° from the normal to the bc plane, 38.9 at 18° from [01−1] and 64 at 12° from [011], with a harmonic mean of 33.7. Within the layers the mass runs from 21.0 mₑ at 14° from the normal to the bc plane to 42.9 at 10° from b, with a harmonic mean of 28.2. Their density-of-states mass, with all bands and valleys, is 28.9 mₑ. At the edge's own wavevector, the next band lies 0.03 eV lower. Among the states within 0.1 eV of the edge, that vertical distance falls to zero.", "A check of the slopes at some points suggests that the interpolation makes the holes about 8% too heavy."]}, "run_times": {"this_property": ["r²SCAN+rVV10 single point with band energies, 5 runs (15 atoms, 48 k-points): from 14 s (bands at 114 k-points) to 18 s (bands at 320 k-points) on 16 vCPUs (AMD EPYC), summing to 77 s.", "r²SCAN+rVV10 single point with band energies (15 atoms, 48 k-points, bands at 1 k-point): 10 s on 4 vCPUs (AMD EPYC).", "BoltzTraP2, band interpolation and Boltzmann transport (15 atoms, 12 bands, 529 irreducible k-points): 13 s on 4 vCPUs (AMD EPYC).", "Together these used 22 vCPU-minutes."]}}